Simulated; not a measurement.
{"series": "Wet etching by H₂O₂ with F⁻, as an oxidant, with 3 further water molecules: Si–H, with H or SiH₃ on the centre", "what_changes": "the number of SiH₃ groups on the centre", "about": "These values are gathered from the members' own records, and the series may have further members that aren't given here. A pair of members is compared in the methods that have both. The methods disagree on it if two put it in opposite orders, each by more than any stated margin, and it's otherwise too close to tell if one is within that margin. Signs are counted likewise. A percentage is null where the mean size is within the margin. Agreement between methods doesn't show that they're right.", "quantities": [{"quantity": "the free-energy barrier at 25 °C, in kJ/mol, as the largest rise from the separate reactants, their complex or an intermediate", "methods_and_checks": ["Each cluster is a free molecule, whose name gives the bond that breaks after a dash, or as atoms 1 and 2 of its SMILES, and one step's rate isn't a film's etch rate. The functionals' values are def2-TZVPD single points by PySCF 2.15.1, in SMD water unless another continuum is named, on B3LYP-D4's structures, which a learned potential proposed, and with B3LYP-D4's vibrations. Any CCSD(T) is Psi4 1.11's DLPNO, with MP2's correction to the basis limit and ωB97M-V's solvation. The separate reactants are the cluster alone, and the etchant with its waters, each at 1 mol/L but for water, which is pure. Every method's barrier is along the path whose top is the lowest found by ωB97M-V, though it may start from a minimum beside that path, and every method's highest free energy is on that same path, which needn't be the lowest by the other methods. These calculations missed their check against measurements. ωB97M-V's barriers are 13 kJ/mol (17%) off on average for molecules in water, and order 49 of 53 clearly different pairs rightly, but its differences are about as far off as the measured ones are large. Against films' etch rates it's 27 kJ/mol (30%) off for Si, Ge and their compounds, and 44 (54%) too low for metals' oxides. It orders only 24 of 35 clear pairs of films rightly, and wrongly makes nitride faster than silica in dilute HF, and Ge slower than Si in H₂O₂.", "In our oxidations by peroxides, ωB97M-V is on average 14 kJ/mol (about 12% of the barrier) above CCSD(T) at 100 highest saddles whose O–O is over 1.7 Å, by up to 49, but on average level with it at 292 shorter ones. So a barrier with a long O–O is probably too high, and its choice between two mechanisms with unlike O–O lengths is unreliable.", "The products' complex is the lowest oxidised form that was found, which may lie further steps beyond the last saddle.", "The etchant's parts start together, and the cost of bringing them together from a dilute bath is left out."], "members": [{"member": "SiH₃–H", "note": "Oxidation in several steps. Its zero leaves out the coming together of F⁻ and H₂O₂ from a dilute bath, whose free energy is −6 kJ/mol by ωB97M-V at 1 mol/L, from three waters round each.", "ωB97M-V": 140.5, "PBE0-D3(BJ)": 121.0, "r²SCAN-D4": 89.1, "LC-ωPBE-D3(BJ)": 161.0, "CCSD(T)": 136.4, "ωB97M-V in C-PCM": 128.5}, {"member": "SiH₂(SiH₃)–H", "note": "Oxidation in several steps. Its zero leaves out the coming together of F⁻ and H₂O₂ from a dilute bath, whose free energy is −6 kJ/mol by ωB97M-V at 1 mol/L, from three waters round each.", "ωB97M-V": 143.4, "PBE0-D3(BJ)": 125.1, "r²SCAN-D4": 93.2, "LC-ωPBE-D3(BJ)": 167.9, "CCSD(T)": 138.4, "ωB97M-V in C-PCM": 136.4}, {"member": "SiH(SiH₃)₂–H", "note": "Oxidation in several steps. Its zero leaves out the coming together of F⁻ and H₂O₂ from a dilute bath, whose free energy is −6 kJ/mol by ωB97M-V at 1 mol/L, from three waters round each.", "ωB97M-V": 142.3, "PBE0-D3(BJ)": 124.2, "r²SCAN-D4": 93.0, "LC-ωPBE-D3(BJ)": 168.7, "CCSD(T)": 138.8, "ωB97M-V in C-PCM": 137.8}, {"member": "Si(SiH₃)₃–H", "note": "Oxidation in several steps. Its zero leaves out the coming together of F⁻ and H₂O₂ from a dilute bath, whose free energy is −6 kJ/mol by ωB97M-V at 1 mol/L, from three waters round each.", "ωB97M-V": 144.3, "PBE0-D3(BJ)": 129.0, "r²SCAN-D4": 97.1, "LC-ωPBE-D3(BJ)": 171.6, "ωB97M-V in C-PCM": 139.8}], "agreement": {"margin": 4.0, "all methods": {"on_each_member's_sign": {"agree": 4, "disagree": 0}, "on_each_pair's_order": {"agree": 0, "disagree": 0, "too_close_to_tell": 6}}, "PBE0-D3(BJ) against ωB97M-V": {"on_each_member's_sign": {"agree": 4, "disagree": 0}, "on_each_pair's_order": {"agree": 0, "disagree": 0, "too_close_to_tell": 6}, "mean_difference": -17.8, "mean_absolute_difference_as_percent_of_the_mean_size": 12.5, "mean_absolute_difference_in_changes_between_members_as_percent_of_their_mean_size": null}, "r²SCAN-D4 against ωB97M-V": {"on_each_member's_sign": {"agree": 4, "disagree": 0}, "on_each_pair's_order": {"agree": 0, "disagree": 0, "too_close_to_tell": 6}, "mean_difference": -49.5, "mean_absolute_difference_as_percent_of_the_mean_size": 34.7, "mean_absolute_difference_in_changes_between_members_as_percent_of_their_mean_size": null}, "LC-ωPBE-D3(BJ) against ωB97M-V": {"on_each_member's_sign": {"agree": 4, "disagree": 0}, "on_each_pair's_order": {"agree": 0, "disagree": 0, "too_close_to_tell": 6}, "mean_difference": 24.7, "mean_absolute_difference_as_percent_of_the_mean_size": 17.3, "mean_absolute_difference_in_changes_between_members_as_percent_of_their_mean_size": null}, "ωB97M-V in C-PCM against ωB97M-V": {"on_each_member's_sign": {"agree": 4, "disagree": 0}, "on_each_pair's_order": {"agree": 0, "disagree": 0, "too_close_to_tell": 6}, "mean_difference": -7.0, "mean_absolute_difference_as_percent_of_the_mean_size": 4.9, "mean_absolute_difference_in_changes_between_members_as_percent_of_their_mean_size": null}, "CCSD(T) against ωB97M-V": {"on_each_member's_sign": {"agree": 3, "disagree": 0}, "on_each_pair's_order": {"agree": 0, "disagree": 0, "too_close_to_tell": 3}, "mean_difference": -4.2, "mean_absolute_difference_as_percent_of_the_mean_size": 3.0, "mean_absolute_difference_in_changes_between_members_as_percent_of_their_mean_size": null}}}, {"quantity": "the path's highest free energy above the separate reactants at 25 °C, in kJ/mol", "methods_and_checks": ["Each cluster is a free molecule, whose name gives the bond that breaks after a dash, or as atoms 1 and 2 of its SMILES, and one step's rate isn't a film's etch rate. The functionals' values are def2-TZVPD single points by PySCF 2.15.1, in SMD water unless another continuum is named, on B3LYP-D4's structures, which a learned potential proposed, and with B3LYP-D4's vibrations. Any CCSD(T) is Psi4 1.11's DLPNO, with MP2's correction to the basis limit and ωB97M-V's solvation. The separate reactants are the cluster alone, and the etchant with its waters, each at 1 mol/L but for water, which is pure. Every method's barrier is along the path whose top is the lowest found by ωB97M-V, though it may start from a minimum beside that path, and every method's highest free energy is on that same path, which needn't be the lowest by the other methods. These calculations missed their check against measurements. ωB97M-V's barriers are 13 kJ/mol (17%) off on average for molecules in water, and order 49 of 53 clearly different pairs rightly, but its differences are about as far off as the measured ones are large. Against films' etch rates it's 27 kJ/mol (30%) off for Si, Ge and their compounds, and 44 (54%) too low for metals' oxides. It orders only 24 of 35 clear pairs of films rightly, and wrongly makes nitride faster than silica in dilute HF, and Ge slower than Si in H₂O₂.", "In our oxidations by peroxides, ωB97M-V is on average 14 kJ/mol (about 12% of the barrier) above CCSD(T) at 100 highest saddles whose O–O is over 1.7 Å, by up to 49, but on average level with it at 292 shorter ones. So a barrier with a long O–O is probably too high, and its choice between two mechanisms with unlike O–O lengths is unreliable.", "The products' complex is the lowest oxidised form that was found, which may lie further steps beyond the last saddle.", "The etchant's parts start together, and the cost of bringing them together from a dilute bath is left out."], "members": [{"member": "SiH₃–H", "ωB97M-V": 140.5, "PBE0-D3(BJ)": 121.0, "r²SCAN-D4": 89.1, "LC-ωPBE-D3(BJ)": 161.0, "CCSD(T)": 136.4, "ωB97M-V in C-PCM": 128.5}, {"member": "SiH₂(SiH₃)–H", "ωB97M-V": 143.4, "PBE0-D3(BJ)": 125.1, "r²SCAN-D4": 93.2, "LC-ωPBE-D3(BJ)": 167.9, "CCSD(T)": 138.4, "ωB97M-V in C-PCM": 136.4}, {"member": "SiH(SiH₃)₂–H", "ωB97M-V": 142.3, "PBE0-D3(BJ)": 124.2, "r²SCAN-D4": 93.0, "LC-ωPBE-D3(BJ)": 168.7, "CCSD(T)": 138.8, "ωB97M-V in C-PCM": 137.8}, {"member": "Si(SiH₃)₃–H", "ωB97M-V": 144.3, "PBE0-D3(BJ)": 129.0, "r²SCAN-D4": 97.1, "LC-ωPBE-D3(BJ)": 171.6, "ωB97M-V in C-PCM": 139.8}], "agreement": {"margin": 4.0, "all methods": {"on_each_member's_sign": {"agree": 4, "disagree": 0}, "on_each_pair's_order": {"agree": 0, "disagree": 0, "too_close_to_tell": 6}}, "PBE0-D3(BJ) against ωB97M-V": {"on_each_member's_sign": {"agree": 4, "disagree": 0}, "on_each_pair's_order": {"agree": 0, "disagree": 0, "too_close_to_tell": 6}, "mean_difference": -17.8, "mean_absolute_difference_as_percent_of_the_mean_size": 12.5, "mean_absolute_difference_in_changes_between_members_as_percent_of_their_mean_size": null}, "r²SCAN-D4 against ωB97M-V": {"on_each_member's_sign": {"agree": 4, "disagree": 0}, "on_each_pair's_order": {"agree": 0, "disagree": 0, "too_close_to_tell": 6}, "mean_difference": -49.5, "mean_absolute_difference_as_percent_of_the_mean_size": 34.7, "mean_absolute_difference_in_changes_between_members_as_percent_of_their_mean_size": null}, "LC-ωPBE-D3(BJ) against ωB97M-V": {"on_each_member's_sign": {"agree": 4, "disagree": 0}, "on_each_pair's_order": {"agree": 0, "disagree": 0, "too_close_to_tell": 6}, "mean_difference": 24.7, "mean_absolute_difference_as_percent_of_the_mean_size": 17.3, "mean_absolute_difference_in_changes_between_members_as_percent_of_their_mean_size": null}, "ωB97M-V in C-PCM against ωB97M-V": {"on_each_member's_sign": {"agree": 4, "disagree": 0}, "on_each_pair's_order": {"agree": 0, "disagree": 0, "too_close_to_tell": 6}, "mean_difference": -7.0, "mean_absolute_difference_as_percent_of_the_mean_size": 4.9, "mean_absolute_difference_in_changes_between_members_as_percent_of_their_mean_size": null}, "CCSD(T) against ωB97M-V": {"on_each_member's_sign": {"agree": 3, "disagree": 0}, "on_each_pair's_order": {"agree": 0, "disagree": 0, "too_close_to_tell": 3}, "mean_difference": -4.2, "mean_absolute_difference_as_percent_of_the_mean_size": 3.0, "mean_absolute_difference_in_changes_between_members_as_percent_of_their_mean_size": null}}}]}